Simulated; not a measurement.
{"reaction": "Ru(cymene) + PH3 → RuH(cymene)(PH2)", "what": "Oxidative addition in the gas: the metal inserts into the P–H bond of PH3.", "abbreviations": {"cymene": "p-cymene, C10H14"}, "about": "One reaction of two uncharged molecules in the gas. The first is a precursor for atomic layer or chemical vapour deposition, a fragment of one or the product of its earlier exchanges, and the other a co-reactant, etchant, by-product or radical that it may meet. Such reactions run where doses overlap, and are only analogues of those on a surface. The reaction was listed by rule, so the same pair may react faster in another way, and its molecules may never have been made. Each is taken as a monomer, though some, such as BH3 and many of Al's, dimerise. Formulas show which atoms are joined, and no multiple bonds.", "method": {"program": "PySCF 2.15.1, in Gaussian basis sets with density fitting. Elements beyond Kr have scalar-relativistic core potentials, and lighter ones no relativity.", "search": "The learned potential OrbMol-v2 searched each molecule's shapes, conformers and spins. It sought the path from random guesses with the bonds half made, and by drawing the free molecules together, and followed each saddle down on both sides. Isomers of one complex are taken to interconvert freely.", "structures": "The lowest few forms of each molecule and the lowest path's saddles were relaxed in ωB97X-D3(BJ), in def2-TZVP with def2-SVP on C and H. So were that path's intermediates, and the reactants' complex and the deepest one where the potential binds them by over 34 kJ/mol, in one whole spin. That functional also gave the harmonic vibrations (by finite differences), the dipoles, the Mayer bond orders and the Hirshfeld charges, whose free atoms are spherical, spin-restricted Hartree–Fock ones. A structure that is marked as repeated is ωB97X-V's instead, as are its vibrations.", "energies": "Single points on those structures in def2-TZVPD, with no counterpoise correction. ωB97M-V is the main method, and each molecule has the spin that is lowest in it. Open shells are unrestricted, and so is a singlet saddle, pair's complex or molecule with a partly filled d shell, where ωB97X-D3(BJ) finds that lower. Those states were tested for stability only in that functional, from which the others start. The d⁰ molecules of Cr, Ru and Os were tested too, unless a doubt says otherwise, but are taken as open shells only where all four functionals prefer that by 8 kJ/mol or more, since exact exchange favours it. Other singlet molecules are restricted and untested. r²SCAN has no exact exchange, and usually puts barriers too low. Spin–orbit coupling is left out, but for the levels of free O, OH and halogen atoms, which are from separate first-order PBE0 runs in our DFT code.", "thermal_terms": "Ideal gases at 1 bar, of rigid rotors with unscaled harmonic vibrations, each in one conformer. The entropy of modes under about 100 cm⁻¹ is damped by Grimme's formula. All the methods share these terms.", "rates": "Transition-state theory from the free reactants over each saddle, with Eckart's tunnelling. That is in series with their meeting, as hard spheres 5 Å across, and with the products' parting, by detailed balance with such a meeting (or for a single product, with its falling apart at kT/h). They're forward rates, in the limit of high pressure, with any complex in a steady state. An error of 10 kJ/mol changes one eightfold at 300 °C. The shared entropies' error can be tenfold too, and isn't in the spread."}, "known_errors": ["Against measurements on small molecules, ωB97M-V missed three of our five marks. Its reaction enthalpies are off by 7 kJ/mol on average (8%) in 27 cases with no transition metal, which passed, and by 20 (24%) in 14 with one, which missed. Its 16 rates of abstraction are off threefold on average, which passed. Its 12 other rates are off twentyfold, and their changes between like cases by 106%, which missed. The worst are its only two of transition metals: Ti(NMe2)4 with NH3 is ten million times too slow, for no known reason, and Fe(CO)4 with H2, which changes spin, 20,000 times too fast. Its 20 activation energies are off by 7 kJ/mol (42%), which missed. In that order CCSD(T), which lacks that Ti case, is off by 6%, 16%, elevenfold, eightfold and 21%. Four more cases have no calculated rate. Nearly all the rates are of silanes and germanes, and none is of Mo, W, Ru, Rh or Ir, nor of an exchange between centres, a silylation, an addition to an oxo or a transfer of O.", "In 47 random cases with a rate, most of them small, a separate search from other random starts gave one over ten times higher in 1 (2%), by 300,000 times, and over ten times lower in 2.", "DFT refines only the potential's lowest saddle for a stage, unless that fails. "], "molecules": {"Ru(cymene)": {"repeated": "So it was repeated in ωB97X-V, which gave any structure and vibrations here. ", "spin": "triplet", "other_spins_over_it_kJ_mol": {"singlet, as one determinant that mixes spins (⟨S²⟩ is 1.01 in ωB97M-V), so the pure spin's gap can be twice this": {"ωB97M-V": 33.0, "PW6B95-D3(BJ)": 28.9, "PBE0-D3(BJ)": 31.7, "r²SCAN-D4": 36.2}}, "charges_e": ["Ru +0.19"], "dipole_D": 0.45, "symmetry_number": 1}, "PH3": {"spin": "singlet", "reacting_bonds": ["P–H 1.42 Å, order 0.98"], "charges_e": ["P +0.02"], "dipole_D": 0.72, "symmetry_number": 3}, "RuH(cymene)(PH2)": {"spin": "singlet", "reacting_bonds": ["Ru–P 2.14 Å, order 1.46", "Ru–H 1.61 Å, order 0.82"], "charges_e": ["Ru +0.18"], "dipole_D": 3.28, "symmetry_number": 1}}, "the_parted_bond_in_the_product": "P–H 2.35 Å, order 0.12", "reaction_enthalpy_at_298_K_kJ_mol": {"ωB97M-V": -211.6, "PW6B95-D3(BJ)": -219.8, "PBE0-D3(BJ)": -231.0, "r²SCAN-D4": -262.4, "range": "50.8 kJ/mol, 22% of their mean size", "signs": "agree"}, "of_which_zero_point_kJ_mol": 12.1, "reaction_entropy_at_298_K_J_mol_K": -171.3, "ωB97M-V_reaction_free_energy_at_1_bar_kJ_mol": {"100 °C": -147.2, "200 °C": -129.6, "300 °C": -112.0, "400 °C": -94.6}, "paths": [{"whole_spin": "singlet", "tries": 88, "path": "The lowest found. A lower one may exist.", "stages": [{"no_barrier": "On the potential the free reactants can fall together into the product with no barrier. ωB97X-D3(BJ) single points at 19 places on that approach, from +50 to -194 kJ/mol over those molecules in their lowest spins, show none over 4 kJ/mol, though one between two of them wouldn't show, and that functional and basis tend to bind more than ωB97M-V does."}]}, {"whole_spin": "triplet", "tries": 88, "path": "The lowest found. A lower one may exist.", "stages": [{"repeated": "So it was repeated in ωB97X-V, which gave any structure and vibrations here.", "no_saddle_in_DFT": "On the potential the free reactants can fall together into the product with no barrier. ωB97X-V single points at 22 places on that approach, from -5 to -109 kJ/mol over those molecules in their lowest spins (with the zero of the first run), rise by 9 kJ/mol, so there may be a barrier of up to about that, but a search from their top found no saddle of this reaction."}]}], "rates": {"whole_spin": "singlet", "no_saddle": "The methods enter only by the reaction's free energy, so their agreement says nothing of the rate's error.", "°C": [100, 200, 300, 400], "log10_rate_constant_cm3_per_molecule_and_s": {"hard spheres": [-9.4, -9.3, -9.3, -9.3]}, "ωB97M-V_log10_chance_per_collision": [0.0, 0.0, 0.0, 0.0], "ωB97M-V_limited_at_300_°C_by": "the reactants' meeting, so this is only a ceiling, and the need to line up can make the real rate far lower"}, "doubts": ["A single product has to lose its energy in collisions, so at a reactor's low pressure the rate can be far lower, or the product may fall apart in another way.", "Some of these results are doubtful; see the notes after them."], "notes_on_the_results": {"doubts": ["A stage of the triplet path has no saddle in DFT, and its rate takes that stage to be no bottleneck.", "The rate is the singlet path's, which the reactants in their lowest spins can reach only by a change of spin. That crossing wasn't calculated, and can make it far slower."]}, "run_times": ["search over shapes, conformers and spins, with the learned potential OrbMol-v2, 2 runs (25 to 29 atoms): 196 to 200 s each on 16 vCPUs (AMD EPYC).", "ωB97X-D3(BJ) relaxations and vibrations, and single points in four functionals, in PySCF, 2 runs (25 to 29 atoms): 4,987 to 10,151 s each on 16 vCPUs (AMD EPYC, Intel Xeon).", "search over shapes, conformers and spins, with the learned potential OrbMol-v2 (4 atoms): 14 s on 4 vCPUs (Intel Xeon).", "ωB97X-D3(BJ) relaxations and vibrations, and single points in four functionals, in PySCF (4 atoms): 21 s on 4 vCPUs (AMD EPYC).", "search for a reaction's path, with the learned potential OrbMol-v2, 2 runs (29 atoms): 1,214 to 1,398 s each on 16 vCPUs (AMD EPYC).", "ωB97X-D3(BJ) single points along a path, in PySCF (29 atoms): 3,782 s on 16 vCPUs (AMD EPYC).", "ωB97X-D3(BJ) single points along a path, and a saddle search from its top, in PySCF (29 atoms): 5,877 s on 16 vCPUs (AMD EPYC).", "ωB97X-V single points along a path, and a saddle search from its top, in PySCF (29 atoms): 9,004 s on 32 vCPUs (AMD EPYC).", "ωB97X-V relaxations and vibrations, and single points in four functionals, in PySCF (25 atoms): 3,333 s on 32 vCPUs (Intel Xeon)."]}